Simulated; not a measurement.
{"formula": "RaGdSi4N7", "space_group": "P6_3mc", "property": "effective masses", "method": {"name": "r²SCAN without spin–orbit coupling or phonons, as the bare bands' conductivity masses, averaged over each edge's carriers at 300 K", "program": "The DFT code and BoltzTraP2 26.3.1", "known_error": "We have no test on magnets, whose masses depend strongly on the functional."}, "notes": ["A carrier's mass is the harmonic mean over directions.", "The distance to the next band is the least at one k-point, among the states within 0.1 eV of the edge.", "A density-of-states mass is that of one band with both spins which would hold as many carriers.", "The moments are held in their order, which a real crystal may have lost at 300 K. Another order, even of nearly the same energy, can halve or double a heavy mass.", "The remaining notes are on the crystal's structure and ground state.", "Nearly all the compounds of Ra from which the hull is built are copies of like elements' compounds, so a missing competing phase is likelier than usual.", "The gap in r²SCAN is typically 20 to 30% too narrow, by our tests.", "r²SCAN can choose the wrong magnetic order, or give one to a crystal that really has none."], "caution": "The crystal's structure or ground state is in some doubt; see the notes after the results.", "values": {"electron_mass_mₑ": 0.48, "electron_masses_by_direction_mₑ": {"in the ab plane": 0.43, "along c": 0.65}, "electron_density_of_states_mass_mₑ": 0.31, "effective_density_of_conduction_states_at_300_K_per_cm3": 4.4e+18, "conduction_bottom_at": "Γ", "distance_to_the_next_conduction_band_of_its_spin_eV": 0.46, "distance_to_the_conduction_bottom_of_the_other_spin_eV": 0.06, "hole_mass_mₑ": 2.2, "hole_masses_by_direction_mₑ": {"in the ab plane": 7.6, "along c": 0.91}, "hole_density_of_states_mass_mₑ": 3.7, "effective_density_of_valence_states_at_300_K_per_cm3": 1.8e+20, "valence_top_at": "M", "distance_to_the_next_valence_band_of_its_spin_eV": 0.3, "distance_to_the_valence_top_of_the_other_spin_eV": 0.08}, "structure": {"cell": {"a": 6.117, "c": 9.965}, "sites": [["Ra", "2b", "1/3", "2/3", 0], ["Gd", "2b", "1/3", "2/3", 0.3739], ["Si", "2a", 0, 0, 0.4539], ["Si", "6c", 0.1747, 0.8253, 0.6838], ["N", "2a", 0, 0, 0.2631], ["N", "6c", 0.1511, 0.8489, 0.5137], ["N", "6c", 0.4861, 0.5139, 0.735]], "relaxed_in": "r²SCAN", "starting_structure": "a guess, made by putting other elements into another crystal's structure, with its cell estimated from like compounds, by learned potentials and a fit to DFT's volumes"}, "ground_state": {"method": "r²SCAN", "program": "dft", "energy_above_hull_meV_per_atom": 17, "magnetic_order": "ferromagnetic", "kind_of_order_is_decided_in_this_method": false}, "notes_on_the_results": {"notes": ["The remaining notes are on the crystal's structure and ground state.", "The magnetic order is undecided, since the lowest states are too close to rank with confidence.", "The gap depends on the order: in r²SCAN and on the same k-points, another state, with opposed spins and no net moment, has a gap that is 0.07 eV wider."]}, "run_times": {"this_property": ["r²SCAN single point with band energies, 5 runs (26 atoms, 144 k-points, spin-polarised): from 82 s (bands at 24 k-points) to 5.0 min (bands at 320 k-points) on 16 vCPUs (Intel Xeon), summing to 18 min.", "BoltzTraP2, band interpolation and Boltzmann transport (26 atoms, 12 bands, 307 irreducible k-points): 8 s on 4 vCPUs (Intel Xeon).", "Together these used 4.8 vCPU-hours."]}}